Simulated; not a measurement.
{"film": "amorphous Ga–Zn oxide (Ga:Zn = 1:5)", "defect": "one added F", "series": "Added F atoms in amorphous Ga–Zn oxide (Ga:Zn = 1:5), from site to site", "method": "Plane-wave PAW DFT in our DFT code, at the one k-point (¼, ¼, ¼) and at the film's own fixed lattice. r²SCAN found the structures, with the middle of a smooth cutoff at 330 eV in the searches and then at 540 eV. HSE06, DD-PBE0 and HISS are single points at those structures, at 510 eV. DD-PBE0 has 1/ε∞ = 0.288 of exact exchange, by the film's calculated ε∞, and HISS is a double range-separated hybrid. An even number of electrons was relaxed without spin, and then tested for a lower magnetic state in r²SCAN, but not in the hybrids. \"HSE06, relaxed\" is no single point, but has each structure converged again in HSE06. At each charge DFT relaxed starting structures about the site. Where a first round of those gave a form of the wanted sort, with an even number of electrons, a learned potential proposed more. The lowest form of that sort was taken, which needn't be the lowest in the cell. Where hops were searched, it then settled, step by step, into any lower minimum that it reaches with its charge kept, either over less than 0.2 eV or, if that minimum is no hop away, by a way no higher than its lowest hop. The film wasn't annealed about it. Only the ion F⁻ was searched, between the film's atoms or in the place of an O that it pushes out. The first starts lay within about 3.5 Å of the chosen O, and were followed wherever they relaxed to. A hop moves the defect by over 1.5 Å, or changes which anions are bonded to each other. It keeps its charge all the way, and in r²SCAN has a barrier back of at least 0.15 eV. Ways on which the charge leaves for a band weren't aimed at, and don't count. A move of under 2.5 Å counts only if the ion both loses a metal and gains one. Changing places with an O was hardly searched. A hop may only cross the void that it's in, and leaving that can take several times as much, so the lowest doesn't show how mobile it is. A hop's barrier is r²SCAN's highest saddle over the start, with no zero-point energy or correction for images. Where it has several, those within 0.1 eV of that one were tested too, and some lower ones, as where its prefactor is large. Its rate adds the waiting time over any of them that lengthens the wait by a quarter or more in some method. An untested one may still be the slowest. A rate is along that one way, and counts no time in any minimum but the start. A hop's end may fall further. A single hop may be undone, so these aren't the activation energies of diffusion. Climbing-image nudged elastic bands (NEBs) ran towards the likeliest neighbouring minima. A saddle was sought at each hump, and any that converged was relaxed down both sides, until saddles, or NEBs with no hump, joined the two ends, or a few rounds had run. The lowest hops found are given, with each sort of end in turn. Rates are from harmonic transition-state theory with quantum modes and no thermal expansion, times Skodje and Truhlar's tunnelling factor for a parabolic barrier. A prefactor is one saddle's rate divided by exp(−barrier/kT), so it includes the zero-point energy, which the barrier leaves out. Every method's rate has r²SCAN's prefactor, in which any other mode within 15 cm⁻¹ of zero counts as 15. The modes are the whole cell's, at the lower cutoff. Structures and charges are r²SCAN's. A way that was still unjoined after a few rounds of NEBs was dropped, unless those put it under every joined hop, in which case more were run. In, Ga and Zn count as bonded to O, F or N within 2.65, 2.35 and 2.5 Å, and to Cl within 0.35 more. Two anions are bonded within 2.1 Å, or 2.3 with Cl. A metal's count of O leaves out an added O₂. Its bond to O is broken or made if it passes that length by 0.15 Å on both sides.", "film's_making": "The film is modelled by 7 cubic, periodic and stoichiometric cells of 150 atoms, with no surface and no hydrogen of their own. A learned potential cooled each from a melt, at 30 K/ps from 1,900 to 700 K, at no pressure. Most compositions were cooled more slowly, but those like this one then tend to crystallise. 1 more of this film's cells was dropped for beginning to crystallise. r²SCAN relaxed the cells to zero pressure, though a cube keeps a shear stress of about 1 GPa, and aged them: it put a vacancy (neutral, and +2) or a proton at each O, or a hydride beside each metal atom, relaxed, undid that and relaxed again, and kept any form that was over 0.04 eV lower with no O–O or metal–metal bond. A wider search can still find lower ones. A sputtered or ALD film isn't made so, and its structure may differ.", "known_errors": "At 14 sites of seven such defects in two compositions, r²SCAN's search was repeated with about twice the starts and paths. Two, of F and Cl in an O's place, found lower starts and hadn't ended. Of the others' 14 lowest barriers, eight stayed within 0.05 eV, and six fell, by 3 to 23%, so a lower hop is often missed. Converged again in cells four times as large, in r²SCAN at the lower cutoff, 13 barriers moved by 0.06 eV (root mean square; 4% of their mean), and one of them by about 20%. Another, which moves 26 atoms, didn't converge there. At the same structures, 94 r²SCAN barriers, none of them O₂'s, differed in VASP by 0.05 eV (root mean square; 4% of their mean), and the oxide ion's by 9%. Against the RPA at the same structures, 131 barriers of F, Cl, N₂ and the oxide ion differed by 8% in r²SCAN, 4% in HSE06, 5% in DD-PBE0 and 14% in HISS (root mean squares, over their mean of 1.3 eV). These defects' prefactors weren't tested, and nor was the harmonic approximation.", "lab_check": "We know of no measured barrier or rate that is surely this defect's, so these values are unchecked.", "cell": {"atoms": "Ga12 Zn60 O78", "side_Å": 12.43, "film's_density_g/cm³": 5.27}, "site": "cell 1, site 86, an O that was chosen at random, apart from its cell's others", "charges": [{"charge": "−1", "start": {"it_is": "a fluoride ion", "its_anions": [{"atom": "F", "its_metals_(and_how_many_O_each_has)": "Ga at 1.89 Å (3 O), Zn at 2.01 Å (4 O)", "Bader_charge_e": -0.8}]}, "search": "21 relaxations at neighbouring places, 16 NEBs and 20 saddles, some of which may be the same", "hops": [{"hop": "F moves to another place", "its_move_Å": 2.23, "its_metals": {"kept": "Ga", "lost": "Zn", "gained": "Zn"}, "saddles_on_the_way": 1, "film's_change": {"furthest_move": "F by 2.23 Å", "move_over_0.5_Å": "1 F, 5 O and 2 Zn", "bonds_broken": "2 Zn–O", "bonds_made": "4 Zn–O"}, "saddle": {"its_unstable_mode_moves_most": "F", "its_anions": [{"atom": "F", "its_metals_(and_how_many_O_each_has)": "Ga at 1.92 Å (4 O), Zn at 2.11 Å (4 O), Zn at 2.41 Å (4 O)", "Bader_charge_e": -0.8}], "atoms_within_3.5_Å_of_the_moving_F_xyz": "F 0.00 0.00 0.00; Ga -0.02 -0.49 -1.86; Zn 0.48 2.05 0.01; Zn 0.66 -0.53 2.26; O 1.22 1.26 1.76; O -0.26 1.31 -2.10; O -0.61 -2.14 -1.31; O 0.53 -2.31 1.45; Zn -1.17 -2.48 0.48; O 1.61 -0.99 -2.63; O -1.24 3.00 0.10; O -1.09 -0.31 3.11; O -2.93 -1.54 0.86; Zn 3.18 -0.59 -1.32", "imaginary_wavenumber_cm⁻¹": 75}, "end": {"it_is": "a fluoride ion", "its_anions": [{"atom": "F", "its_metals_(and_how_many_O_each_has)": "Ga at 1.96 Å (4 O), Zn at 2.16 Å (4 O)", "Bader_charge_e": -0.81}]}, "end_over_the_start_eV": {"r²SCAN": 0.4, "HSE06": 0.48, "DD-PBE0": 0.55, "HISS": 0.74, "HSE06, relaxed": 0.49}, "barrier_eV": {"r²SCAN": 0.82, "HSE06": 0.87, "DD-PBE0": 0.9, "HISS": 1.01, "HSE06, relaxed": 0.87}, "barrier's_range_across_methods": {"eV": 0.19, "percent_of_their_mean": 21}, "zero-point_change_eV": -0.04, "rates": {"100 °C": {"prefactor_THz": 9.4, "log10_of_the_rate_per_second": {"r²SCAN": 1.9, "HSE06": 1.3, "DD-PBE0": 0.8, "HISS": -0.7, "HSE06, relaxed": 1.2}, "range_in_decades": 2.6}, "250 °C": {"prefactor_THz": 8.2, "log10_of_the_rate_per_second": {"r²SCAN": 5.0, "HSE06": 4.6, "DD-PBE0": 4.3, "HISS": 3.2, "HSE06, relaxed": 4.5}, "range_in_decades": 1.8}, "400 °C": {"prefactor_THz": 7.7, "log10_of_the_rate_per_second": {"r²SCAN": 6.7, "HSE06": 6.4, "DD-PBE0": 6.2, "HISS": 5.3, "HSE06, relaxed": 6.4}, "range_in_decades": 1.4}}}, {"hop": "F moves to another place", "its_move_Å": 3.18, "its_metals": {"kept": "none", "lost": "GaZn", "gained": "Zn3"}, "saddles_on_the_way": 1, "film's_change": {"furthest_move": "F by 3.18 Å", "move_over_0.5_Å": "1 F, 1 Zn and 1 O", "bonds_broken": "2 Zn–O", "bonds_made": "1 Zn–O"}, "saddle": {"its_unstable_mode_moves_most": "F", "its_anions": [{"atom": "F", "its_metals_(and_how_many_O_each_has)": "Ga at 2.02 Å (4 O), Zn at 2.09 Å (4 O)", "Bader_charge_e": -0.81}], "atoms_within_3.5_Å_of_the_moving_F_xyz": "F 0.00 0.00 0.00; Ga -0.99 1.45 -0.99; Zn 1.13 -0.82 1.55; O 0.52 1.08 -2.02; Zn 2.05 1.39 -0.50; O -0.71 -0.28 2.44; O -2.37 1.08 0.13; O 2.69 0.07 0.77; Zn -2.39 -0.32 1.45; Zn -0.34 -0.60 -2.80; O 0.92 -2.72 1.09; O -2.05 0.65 -2.59; Zn -1.00 -3.08 1.30", "imaginary_wavenumber_cm⁻¹": 114}, "end": {"it_is": "a fluoride ion", "its_anions": [{"atom": "F", "its_metals_(and_how_many_O_each_has)": "Zn at 1.96 Å (3 O), Zn at 2.45 Å (4 O), Zn at 2.46 Å (4 O)", "Bader_charge_e": -0.8}]}, "end_over_the_start_eV": {"r²SCAN": 0.39, "HSE06": 0.42, "DD-PBE0": 0.46, "HISS": 0.55, "HSE06, relaxed": 0.42}, "barrier_eV": {"r²SCAN": 0.91, "HSE06": 0.95, "DD-PBE0": 0.99, "HISS": 1.1, "HSE06, relaxed": 0.95}, "barrier's_range_across_methods": {"eV": 0.18, "percent_of_their_mean": 19}, "zero-point_change_eV": -0.05, "rates": {"100 °C": {"prefactor_THz": 8.9, "log10_of_the_rate_per_second": {"r²SCAN": 0.6, "HSE06": 0.1, "DD-PBE0": -0.4, "HISS": -1.9, "HSE06, relaxed": 0.1}, "range_in_decades": 2.5}, "250 °C": {"prefactor_THz": 7.3, "log10_of_the_rate_per_second": {"r²SCAN": 4.1, "HSE06": 3.7, "DD-PBE0": 3.3, "HISS": 2.3, "HSE06, relaxed": 3.7}, "range_in_decades": 1.8}, "400 °C": {"prefactor_THz": 6.7, "log10_of_the_rate_per_second": {"r²SCAN": 6.0, "HSE06": 5.7, "DD-PBE0": 5.4, "HISS": 4.6, "HSE06, relaxed": 5.7}, "range_in_decades": 1.4}}}], "barriers_of_the_other_hops_that_were_found,_in_r²SCAN_at_the_lower_cutoff_eV": [1.88, 2.18, 2.24]}], "note_on_the_runs": "A run of rough relaxations has up to four, with the time of all and the steps of the longest.", "run_times": ["rough r²SCAN relaxations of a search, in our DFT code, 6 runs (151 atoms): 121 to 746 s each on 4 vCPUs (AMD EPYC, Intel Xeon).", "rough r²SCAN bands, with their saddles and descents, in our DFT code, 16 runs (151 atoms): 286 to 2,857 s each on 4 vCPUs (AMD EPYC, AMD EPYC 9755, Intel Xeon).", "r²SCAN saddle search and single point, in our DFT code, 2 runs (151 atoms): 187 to 213 s each on 8 vCPUs (AMD EPYC).", "single points in HSE06, DD-PBE0, HISS, with the search for lower states, in our DFT code, 4 runs (151 atoms): 35 to 56 s each on one H100.", "HSE06 saddle search and single point, in our DFT code, 2 runs (151 atoms): 23 to 25 s each on one H100.", "r²SCAN relaxation and single point, in our DFT code, 2 runs (151 atoms): 135 s each on 8 vCPUs (AMD EPYC).", "HSE06 relaxation and single point, in our DFT code, 2 runs (151 atoms): 19 to 22 s each on one H100.", "the whole cell's rough r²SCAN force constants, by finite differences, in our DFT code, 3 runs (151 atoms): 148 to 152 s each on one H100."]}